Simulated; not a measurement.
{"title": "Ordered monolayers of R–NH₂ (R = octyl) on bare Mo(110)", "method": "Plane-wave PAW DFT in VASP 6.6.1, at 0 K with no vibrations. rev-vdW-DF2 relaxed the structures, and r²SCAN+rVV10, optB88-vdW and BEEF-vdW are single points on those. The three vdW-DFs use VASP's recommended PAW datasets at 500 eV, and r²SCAN+rVV10 harder ones at 600 eV. The single points have real-space projectors, a dipole correction and on a metal a finer mesh of k-points than the relaxations. Smearing is Gaussian, of 0.15 eV on a metal and otherwise 0.03, and energies are extrapolated to none. At each density, rigid molecules with extended chains were packed from random starts, the learned potential PET-MAD-S with D3 relaxed and varied the best of those, and DFT relaxed the lowest few. The free molecule is the lowest of up to four conformers, with its chain extended.", "known_errors": "This kind of calculation missed our marks against measured monolayers, each of which was compared at its measured density, or else at the one with the lowest energy per molecule. For 33 layers the change of work function was off by 0.5 to 0.6 eV (69 to 87%, by the functional), mostly too negative, which is about as poor as guessing one value. Only 8 of those were measured from a clean face, and there rev-vdW-DF2 was off by 0.4 eV (56%). The tilts of 22 were off by 23° (109%), mostly too large. The thicknesses of 13 were off by 18%, and the densities of 18 by 19%, both mostly too small. The energies are unchecked. A second, harder search of 55 random layers found a packing over 0.1 eV lower for 3 of them, by up to 0.3 eV (16%). It moved their changes of work function, which depend strongly on the packing, by about 0.14 eV (12%) on average, and by up to 1.6 eV. Finer k-points moved 16 layers' energies by at most 0.02 eV (0.3% on average). The layer is a perfect crystal with at most three molecules in its cell, on a flat face. So small a cell can space the heads unevenly, which overstates a layer's crowding. A real layer has disordered chains, domains and pinholes, and may rebuild the face, as thiolates do on Cu, Ag and Au by binding adatoms. The search started from the stated form of the head, with acidic protons free to move, so another form may be lower. No barrier to forming the layer, or to its falling apart, was calculated. The energies leave out the entropy that a gas loses on binding, and any solvent, so they don't by themselves say which density forms. ", "face": {"name": "bare Mo(110)", "made": "The slab was cut from the bulk crystal, with 4 atomic layers. The lowest 2 are held at the bulk's places. It keeps the lattice constants of r²SCAN+rVV10, and was relaxed again in each layer's own cell."}, "molecule": {"formula": "C₈H₁₉N", "smiles": "NCCCCCCCC", "R": "octyl"}, "equation": "R–NH₂ → RNH₂*", "notation": "* marks what is on the face, and a negative energy is downhill from the clean face and the gas. A tilt is from the face's normal, and the thickness runs from the clean face's highest atom to each molecule's highest, both other than H, and is averaged over the cell's molecules. The change of work function is that of the vacuum level over the face, against that under the slab.", "layers": [{"molecules_per_nm²": 4.77, "area_per_molecule_Å²": 21.0, "molecules_in_the_cell": 1, "k_points": "9×10", "energy_of_the_equation_per_molecule_eV": {"rev-vdW-DF2": -1.61, "r²SCAN+rVV10": -1.66, "optB88-vdW": -1.87, "BEEF-vdW": -1.22}, "energy_per_area_in_rev-vdW-DF2_eV_per_nm²": -7.7, "change_of_work_function_eV": {"rev-vdW-DF2": -2.71, "r²SCAN+rVV10": -2.86, "optB88-vdW": -2.71, "BEEF-vdW": -2.65}, "work_function_of_the_clean_slab_eV": {"rev-vdW-DF2": 4.83, "r²SCAN+rVV10": 4.76, "optB88-vdW": 4.84, "BEEF-vdW": 4.79}, "tilt_of_each_tail_degrees": [31], "thickness_Å": 11.2, "gauche_bonds_within_the_cell's_tails": 0, "each_molecule's_bonds_to_the_face_Å": ["N–Mo 2.34"], "packings_relaxed_with_the_potential": 65, "DFT's_other_packings_above_it_eV_per_molecule": [0.0, 0.0]}, {"molecules_per_nm²": 4.09, "area_per_molecule_Å²": 24.5, "molecules_in_the_cell": 2, "k_points": "5×8", "energy_of_the_equation_per_molecule_eV": {"rev-vdW-DF2": -1.64, "r²SCAN+rVV10": -1.72, "optB88-vdW": -1.91, "BEEF-vdW": -1.12}, "energy_per_area_in_rev-vdW-DF2_eV_per_nm²": -6.7, "change_of_work_function_eV": {"rev-vdW-DF2": -2.44, "r²SCAN+rVV10": -2.55, "optB88-vdW": -2.44, "BEEF-vdW": -2.39}, "work_function_of_the_clean_slab_eV": {"rev-vdW-DF2": 4.84, "r²SCAN+rVV10": 4.77, "optB88-vdW": 4.85, "BEEF-vdW": 4.79}, "tilt_of_each_tail_degrees": [47, 47], "thickness_Å": 9.3, "gauche_bonds_within_the_cell's_tails": 0, "each_molecule's_bonds_to_the_face_Å": ["N–Mo 2.34", "N–Mo 2.32"], "packings_relaxed_with_the_potential": 78, "DFT's_other_packings_above_it_eV_per_molecule": [0.03, 0.09]}, {"molecules_per_nm²": 3.58, "area_per_molecule_Å²": 28.0, "molecules_in_the_cell": 1, "k_points": "8×8", "energy_of_the_equation_per_molecule_eV": {"rev-vdW-DF2": -1.74, "r²SCAN+rVV10": -1.83, "optB88-vdW": -2.0, "BEEF-vdW": -1.26}, "energy_per_area_in_rev-vdW-DF2_eV_per_nm²": -6.2, "change_of_work_function_eV": {"rev-vdW-DF2": -2.25, "r²SCAN+rVV10": -2.36, "optB88-vdW": -2.26, "BEEF-vdW": -2.2}, "work_function_of_the_clean_slab_eV": {"rev-vdW-DF2": 4.86, "r²SCAN+rVV10": 4.76, "optB88-vdW": 4.85, "BEEF-vdW": 4.79}, "tilt_of_each_tail_degrees": [54], "thickness_Å": 8.5, "gauche_bonds_within_the_cell's_tails": 0, "each_molecule's_bonds_to_the_face_Å": ["N–Mo 2.32"], "packings_relaxed_with_the_potential": 77, "DFT's_other_packings_above_it_eV_per_molecule": [0.01, 0.06]}], "between_the_densities": {"molecules_per_nm²_with_the_lowest_energy_per_molecule": {"rev-vdW-DF2": 3.58, "r²SCAN+rVV10": 3.58, "optB88-vdW": 3.58, "BEEF-vdW": 3.58}, "one_density_is_within_0.05_eV_of_the_lowest_in_every_method": true, "energy_of_each_added_molecule_eV": {"from 3.58 to 4.09 per nm²": {"rev-vdW-DF2": -0.9, "r²SCAN+rVV10": -1.0, "optB88-vdW": -1.3, "BEEF-vdW": -0.2}, "from 4.09 to 4.77 per nm²": {"rev-vdW-DF2": -1.4, "r²SCAN+rVV10": -1.3, "optB88-vdW": -1.6, "BEEF-vdW": -1.8}}, "note": "An added molecule's energy is a small difference between two layers, which magnifies their errors several times."}, "structure_of_one_layer": {"molecules_per_nm²": 4.77, "cell_Å": [[0.908, 5.134, 0.0], [-3.63, 2.567, 0.0], [0.0, 0.0, 36.0]], "atoms_Å": ["Mo -2.72 3.85 1.00 held", "Mo -1.82 5.13 3.22 held", "Mo -1.82 1.28 5.46", "Mo -0.89 2.57 7.56", "Mo 0.00 3.85 1.00 held", "Mo 0.00 0.00 3.22 held", "Mo -2.73 3.85 5.44", "Mo -1.81 5.13 7.56", "Mo -1.82 1.28 1.00 held", "Mo -0.91 2.57 3.22 held", "Mo 0.00 3.85 5.44", "Mo -0.02 0.01 7.73", "N 0.17 -0.08 10.05", "C -0.85 -0.77 10.86", "C -0.53 -0.92 12.35", "C -1.61 -1.75 13.06", "C -1.33 -2.00 14.54", "C -2.41 -2.84 15.21", "C -2.15 -3.13 16.69", "C -3.24 -4.00 17.33", "C -2.99 -4.31 18.80", "H 1.09 -0.53 10.15", "H 0.29 0.91 10.33", "H -0.98 -1.77 10.40", "H -1.81 -0.25 10.71", "H 0.46 -1.42 12.47", "H -0.43 0.07 12.83", "H -1.72 -2.72 12.53", "H -2.58 -1.24 12.95", "H -0.35 -2.51 14.65", "H -1.22 -1.04 15.07", "H -3.39 -2.34 15.10", "H -2.51 -3.80 14.67", "H -2.08 -2.18 17.25", "H -1.17 -3.63 16.81", "H -3.31 -4.95 16.76", "H -4.22 -3.51 17.21", "H -2.94 -3.38 19.40", "H -2.03 -4.83 18.94", "H -3.78 -4.94 19.23"]}, "run_times": ["rev-vdW-DF2 relaxation of a molecule in VASP, with the learned potential PET-MAD-S choosing the steps, 2 runs (28 atoms): 209 to 240 s each on 32 vCPUs (AMD EPYC, Intel Xeon).", "single points of a molecule in VASP, in rev-vdW-DF2, optB88-vdW, BEEF-vdW (28 atoms): 288 s on 32 vCPUs (AMD EPYC).", "single points of a molecule in VASP, in r²SCAN+rVV10 (28 atoms): 267 s on 32 vCPUs (AMD EPYC).", "search over packings with the learned potential PET-MAD-S and D3, 2 runs (40 to 44 atoms): 166 to 202 s each on 16 vCPUs (AMD EPYC).", "rev-vdW-DF2 relaxation in VASP, with the learned potential PET-MAD-S choosing the steps, 16 runs (12 to 44 atoms): 670 to 3,090 s each on 16 vCPUs (AMD EPYC, Intel Xeon).", "single points in VASP, in rev-vdW-DF2, optB88-vdW, BEEF-vdW, 11 runs (12 to 44 atoms): 1,659 to 5,323 s each on 16 vCPUs (AMD EPYC, Intel Xeon).", "single points in VASP, in r²SCAN+rVV10, 6 runs (12 to 84 atoms): 1,664 to 7,915 s each on 32 vCPUs (AMD EPYC, Intel Xeon).", "single points in VASP, in rev-vdW-DF2, with spin, 2 runs (40 to 44 atoms): 889 to 1,122 s each on 16 vCPUs (AMD EPYC).", "search over packings with the learned potential PET-MAD-S and D3 (84 atoms): 423 s on 32 vCPUs (AMD EPYC).", "rev-vdW-DF2 relaxation in VASP, with the learned potential PET-MAD-S choosing the steps, 3 runs (84 atoms): 1,554 to 1,797 s each on 32 vCPUs (AMD EPYC, Intel Xeon).", "single points in VASP, in rev-vdW-DF2, optB88-vdW, BEEF-vdW, 3 runs (84 atoms): 2,122 to 2,926 s each on 32 vCPUs (AMD EPYC, Intel Xeon).", "single points in VASP, in rev-vdW-DF2, with spin (84 atoms): 1,393 s on 32 vCPUs (AMD EPYC)."]}